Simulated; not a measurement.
{"reaction": "ScBr3 + AlCl3 → ScBr2Cl + AlBrCl2", "what": "Exchange of ligands in the gas: Br on Sc changes places with Cl on the Al of AlCl3.", "about": "One reaction of two uncharged molecules in the gas. The first is a precursor for atomic layer or chemical vapour deposition, a fragment of one or the product of its earlier exchanges, and the other a co-reactant, etchant, by-product or radical that it may meet. Such reactions run where doses overlap, and are only analogues of those on a surface. The reaction was listed by rule, so the same pair may react faster in another way, and its molecules may never have been made. Each is taken as a monomer, though some, such as BH3 and many of Al's, dimerise. Formulas show which atoms are joined, and no multiple bonds.", "method": {"program": "PySCF 2.15.1, in Gaussian basis sets with density fitting. Elements beyond Kr have scalar-relativistic core potentials, and lighter ones no relativity.", "search": "The learned potential OrbMol-v2 searched each molecule's shapes, conformers and spins. It sought the path from random guesses with the bonds half made, and by drawing the free molecules together, and followed each saddle down on both sides. Isomers of one complex are taken to interconvert freely.", "structures": "The lowest few forms of each molecule and the lowest path's saddles were relaxed in ωB97X-D3(BJ), in def2-TZVP with def2-SVP on C and H. So were that path's intermediates, and the reactants' complex and the deepest one where the potential binds them by over 34 kJ/mol, in one whole spin. That functional also gave the harmonic vibrations (by finite differences), the dipoles, the Mayer bond orders and the Hirshfeld charges, whose free atoms are spherical, spin-restricted Hartree–Fock ones.", "energies": "Single points on those structures in def2-TZVPD, with no counterpoise correction. ωB97M-V is the main method, and each molecule has the spin that is lowest in it. Open shells are unrestricted, and so is a singlet saddle, pair's complex or molecule with a partly filled d shell, where ωB97X-D3(BJ) finds that lower. Those states were tested for stability only in that functional, from which the others start. The d⁰ molecules of Cr, Ru and Os were tested too, unless a doubt says otherwise, but are taken as open shells only where all four functionals prefer that by 8 kJ/mol or more, since exact exchange favours it. Other singlet molecules are restricted and untested. r²SCAN has no exact exchange, and usually puts barriers too low. Spin–orbit coupling is left out, but for the levels of free O, OH and halogen atoms, which are from separate first-order PBE0 runs in our DFT code.", "CCSD(T)": "On restricted Hartree–Fock orbitals with a frozen core, in def2-TZVPP, plus MP2's change on going to def2-QZVPP. It isn't extrapolated to a complete basis. Transition metals' outer s and p shells, and the d shells of Ga to Br and In to I, are correlated in these valence bases with no counterpoise correction, which overbinds their saddles and complexes (by up to 26 kJ/mol, or 39%, in a few tests in MP2).", "thermal_terms": "Ideal gases at 1 bar, of rigid rotors with unscaled harmonic vibrations, each in one conformer. The entropy of modes under about 100 cm⁻¹ is damped by Grimme's formula. All the methods share these terms.", "rates": "Transition-state theory from the free reactants over each saddle, with Eckart's tunnelling. That is in series with their meeting, as hard spheres 5 Å across, and with the products' parting, by detailed balance with such a meeting (or for a single product, with its falling apart at kT/h). They're forward rates, in the limit of high pressure, with any complex in a steady state. An error of 10 kJ/mol changes one eightfold at 300 °C. The shared entropies' error can be tenfold too, and isn't in the spread."}, "known_errors": ["Against measurements on small molecules, ωB97M-V missed three of our five marks. Its reaction enthalpies are off by 7 kJ/mol on average (8%) in 27 cases with no transition metal, which passed, and by 20 (24%) in 14 with one, which missed. Its 16 rates of abstraction are off threefold on average, which passed. Its 12 other rates are off twentyfold, and their changes between like cases by 106%, which missed. The worst are its only two of transition metals: Ti(NMe2)4 with NH3 is ten million times too slow, for no known reason, and Fe(CO)4 with H2, which changes spin, 20,000 times too fast. Its 20 activation energies are off by 7 kJ/mol (42%), which missed. In that order CCSD(T), which lacks that Ti case, is off by 6%, 16%, elevenfold, eightfold and 21%. Four more cases have no calculated rate. Nearly all the rates are of silanes and germanes, and none is of Mo, W, Ru, Rh or Ir, nor of an exchange between centres, a silylation, an addition to an oxo or a transfer of O.", "In 47 random cases with a rate, most of them small, a separate search from other random starts gave one over ten times higher in 1 (2%), by 300,000 times, and over ten times lower in 2.", "DFT refines only the potential's lowest saddle for a stage, unless that fails. "], "molecules": {"ScBr3": {"spin": "singlet", "reacting_bonds": ["Sc–Br 2.41 Å, order 1.12"], "charges_e": ["Sc +0.59"], "dipole_D": 0.01, "symmetry_number": 6}, "AlCl3": {"spin": "singlet", "reacting_bonds": ["Al–Cl 2.07 Å, order 1.27"], "charges_e": ["Al +0.54"], "dipole_D": 0.0, "symmetry_number": 6}, "ScBr2Cl": {"spin": "singlet", "reacting_bonds": ["Sc–Cl 2.26 Å, order 1.11"], "charges_e": ["Sc +0.63"], "dipole_D": 0.03, "symmetry_number": 2}, "AlBrCl2": {"spin": "singlet", "reacting_bonds": ["Al–Br 2.22 Å, order 1.27"], "charges_e": ["Al +0.51"], "dipole_D": 0.16, "symmetry_number": 2}}, "reaction_enthalpy_at_298_K_kJ_mol": {"ωB97M-V": 1.6, "PW6B95-D3(BJ)": 2.1, "PBE0-D3(BJ)": 1.5, "r²SCAN-D4": 2.7, "CCSD(T)": 3.3, "range": "1.8 kJ/mol, of values near zero", "signs": "too near zero to tell"}, "of_which_zero_point_kJ_mol": -0.2, "reaction_entropy_at_298_K_J_mol_K": 20.1, "ωB97M-V_reaction_free_energy_at_1_bar_kJ_mol": {"100 °C": -5.9, "200 °C": -8.0, "300 °C": -10.0, "400 °C": -12.1}, "paths": [{"whole_spin": "singlet", "tries": 64, "path": "The lowest found. A lower one may exist.", "stages": [{"no_barrier": "On the potential the free reactants can fall together into an intermediate with both the old and the new bonds with no barrier. ωB97X-D3(BJ) single points at 23 places on that approach, from +0 to -197 kJ/mol over those molecules in their lowest spins, show none over 4 kJ/mol, though one between two of them wouldn't show, and that functional and basis tend to bind more than ωB97M-V does."}, {"no_barrier": "On the potential the free products can fall together into an intermediate with both the old and the new bonds with no barrier. ωB97X-D3(BJ) single points at 22 places on that approach, from +0 to -201 kJ/mol over those molecules in their lowest spins, show none over 4 kJ/mol, though one between two of them wouldn't show, and that functional and basis tend to bind more than ωB97M-V does."}], "lowest_complexes_found": [{"what": "an intermediate with both the old and the new bonds", "enthalpy_over_the_free_reactants_at_298_K_kJ_mol": {"ωB97M-V": -156.9, "PW6B95-D3(BJ)": -159.4, "PBE0-D3(BJ)": -161.7, "r²SCAN-D4": -157.0, "range": "4.8 kJ/mol, 3% of their mean size", "signs": "agree"}, "entropy_at_298_K_J_mol_K": -161.3, "parting": ["Sc–Br 2.59 Å, order 0.64", "Al–Cl 2.25 Å, order 0.70"], "forming": ["Sc–Cl 2.45 Å, order 0.61", "Al–Br 2.40 Å, order 0.70"], "charge_on_the_first_reactants_atoms_e": 0.05}, {"what": "the products' complex", "enthalpy_over_the_free_reactants_at_298_K_kJ_mol": {"ωB97M-V": -158.7, "PW6B95-D3(BJ)": -160.2, "PBE0-D3(BJ)": -163.0, "r²SCAN-D4": -158.7, "range": "4.3 kJ/mol, 3% of their mean size", "signs": "agree"}, "entropy_at_298_K_J_mol_K": -162.9, "parting": ["Sc–Br 4.80 Å, order 0.00", "Al–Cl 2.25 Å, order 0.70"], "forming": ["Sc–Cl 2.45 Å, order 0.61", "Al–Br 2.23 Å, order 1.26"], "other_bonds_between_the_two": ["Sc–Cl 2.45 Å, order 0.61"], "charge_on_the_first_reactants_atoms_e": -0.1}]}], "rates": {"no_saddle": "The methods enter only by the reaction's free energy, so their agreement says nothing of the rate's error.", "°C": [100, 200, 300, 400], "log10_rate_constant_cm3_per_molecule_and_s": {"ωB97M-V": [-9.7, -9.6, -9.6, -9.6], "PW6B95-D3(BJ)": [-9.7, -9.6, -9.6, -9.6], "PBE0-D3(BJ)": [-9.7, -9.6, -9.6, -9.6], "r²SCAN-D4": [-9.7, -9.7, -9.6, -9.6], "CCSD(T)": [-9.7, -9.7, -9.6, -9.6], "range": [0.0, 0.1, 0.0, 0.0]}, "ωB97M-V_log10_chance_per_collision": [-0.1, -0.1, -0.1, 0.0], "ωB97M-V_limited_at_300_°C_by": "the reactants' meeting, so this is only a ceiling, and the need to line up can make the real rate far lower"}, "doubts": ["Some of these results are doubtful; see the notes after them."], "notes_on_the_results": {"doubts": ["At 100 °C and 1 bar a complex's free energy in ωB97M-V is 91 kJ/mol under both the free reactants' and the products'. So once collisions have cooled it the pair can be held there, and the products may come far more slowly than this rate, which counts only free reactants."]}, "run_times": ["search over shapes, conformers and spins, with the learned potential OrbMol-v2, 4 runs (4 atoms): 13 to 17 s each on 4 vCPUs (AMD EPYC, Intel Xeon).", "ωB97X-D3(BJ) relaxations and vibrations, and single points in four functionals, in PySCF, 3 runs (4 atoms): 91 to 147 s each on 8 vCPUs (AMD EPYC).", "ωB97X-D3(BJ) relaxations and vibrations, and single points in four functionals, in PySCF (4 atoms): 68 s on 4 vCPUs (AMD EPYC).", "search for a reaction's path, with the learned potential OrbMol-v2 (8 atoms): 89 s on 16 vCPUs (Intel Xeon).", "ωB97X-D3(BJ) single points along a path, in PySCF, 2 runs (8 atoms): 584 to 592 s each on 16 vCPUs (AMD EPYC).", "ωB97X-D3(BJ) relaxation of a complex, its vibrations, and single points in four functionals, in PySCF, 2 runs (8 atoms): 991 to 1,247 s each on 16 vCPUs (AMD EPYC, Intel Xeon).", "CCSD(T) in a triple-zeta basis, and MP2 in that and a quadruple-zeta one, in PySCF, 3 runs (4 atoms): 89 to 364 s each on 8 vCPUs (AMD EPYC).", "CCSD(T) in a triple-zeta basis, and MP2 in that and a quadruple-zeta one, in PySCF (4 atoms): 81 s on 4 vCPUs (AMD EPYC)."]}